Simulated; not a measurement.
{"film": "amorphous Ga–Zn oxide (Ga:Zn = 1:2)", "defect": "an added N₂ molecule", "series": "N₂ molecules in amorphous Ga–Zn oxide (Ga:Zn = 1:2), from site to site", "method": "Plane-wave PAW DFT in our DFT code, at the one k-point (¼, ¼, ¼) and at the film's own fixed lattice. r²SCAN found the structures, with the middle of a smooth cutoff at 330 eV in the searches and then at 540 eV. HSE06, DD-PBE0 and HISS are single points at those structures, at 510 eV. DD-PBE0 has 1/ε∞ = 0.302 of exact exchange, by the film's calculated ε∞, and HISS is a double range-separated hybrid. An even number of electrons was relaxed without spin, and then tested for a lower magnetic state in r²SCAN, but not in the hybrids. \"HSE06, relaxed\" is no single point, but has each structure converged again in HSE06. At each charge DFT relaxed starting structures about the site. Where a first round of those gave a form of the wanted sort, with an even number of electrons, a learned potential proposed more. The lowest form of that sort was taken, which needn't be the lowest in the cell. Where hops were searched, it then settled, step by step, into any lower minimum that it reaches with its charge kept, either over less than 0.2 eV or, if that minimum is no hop away, by a way no higher than its lowest hop. The film wasn't annealed about it. Only whole, neutral N₂ was searched. The first starts lay within about 3.5 Å of the chosen O, and were followed wherever they relaxed to. No dispersion correction was added, which would lower a molecule's energy in the film. Its turning and rattling are treated as harmonic vibrations, which is crude in a wide void. A formation energy counts from the free molecule at rest. The edges are from a 2×2×2 mesh through Γ. Electrons that spread over more than a quarter of the atoms are the band's, and give no value. Atoms' charges and spins, lengths and harmonic wavenumbers are r²SCAN's, the last with all but the defect's own atoms held. A free energy adds the ideal gases, those atoms' modes and an O₂'s spin states, less the chosen O's three modes for each O of the film that those atoms include or replace, and no other change in the film's vibrations or edges. To see whether the glass itself had relaxed, each of r²SCAN's forms was undone and relaxed, which can miss a gain. A form one hop away wasn't, and may include one. It's the end of a hop that was recorded, and others may end lower. In, Ga and Zn count as bonded to O, F or N within 2.65, 2.35 and 2.5 Å, and to Cl within 0.35 more. Two anions are bonded within 2.1 Å, or 2.3 with Cl. A metal's count of O leaves out an added O₂. Its bond to O is broken or made if it passes that length by 0.15 Å on both sides. Coordinates are in Å from the middle of the defect's anions, or from the O that has most of a lone hole, as are a form's distances to the chosen site and to other forms. The film's change leaves out any atom that is added or taken out, with its bonds.", "film's_making": "The film is modelled by 7 cubic, periodic and stoichiometric cells of 156 atoms, with no surface and no hydrogen of their own. A learned potential cooled each from a melt, at 30 K/ps from 1,900 to 700 K, at no pressure. Most compositions were cooled more slowly, but those like this one then tend to crystallise. 1 more of this film's cells was dropped for beginning to crystallise. r²SCAN relaxed the cells to zero pressure, though a cube keeps a shear stress of about 1 GPa, and aged them: it put a vacancy (neutral, and +2) or a proton at each O, or a hydride beside each metal atom, relaxed, undid that and relaxed again, and kept any form that was over 0.04 eV lower with no O–O or metal–metal bond. A wider search can still find lower ones. A sputtered or ALD film isn't made so, and its structure may differ.", "known_errors": "At 30 sites of ten such defects in three compositions, r²SCAN's search was repeated with up to twice the starts and other random shakes. Of their 55 forms, 51 kept their energy within 0.05 eV. The other four differed by 0.3 to 0.5 eV (20 to 35% of r²SCAN's mean gap), two each way, so a search can miss a lower form. In cells four times as large, relaxed again in r²SCAN at the lower cutoff and with no new search, 55 formation energies moved by 0.13 eV, and 39 levels by 0.12 (root mean squares; both about 9% of that gap). Those of charged added O, of two holes and of two trapped electrons moved by up to 0.5. At the same structures, 16 r²SCAN levels differed in VASP by 0.04 eV, and 47 formation energies by 0.08 (root mean squares; 3 and 6% of that gap).", "lab_check": "No energy or level of this defect in an amorphous film was compared with a measurement, so those and their trends with composition are unchecked.", "cell": {"atoms": "Ga24 Zn48 O84", "side_Å": 12.56, "film's_density_g/cm³": 5.14}, "site": "cell 4, site 80, an O that was chosen beside its cell's widest void", "cell's_gap_eV": {"r²SCAN": 1.69, "HSE06": 2.92, "DD-PBE0": 4.14, "HISS": 3.82, "HSE06, relaxed": 2.95}, "charges": [{"charge": "0", "starting_structures": "27", "it_is": "an N₂ molecule", "bonds": ["N–N at 1.094 Å"], "its_anions": [{"atom": "N", "its_metals_(and_how_many_O_each_has)": "none", "Bader_charge_e": -0.02}, {"atom": "N", "its_metals_(and_how_many_O_each_has)": "none", "Bader_charge_e": -0.02}], "from_the_chosen_site_Å": 3.17, "film's_change": {"furthest_move": "Zn by 0.69 Å", "move_over_0.5_Å": "1 Zn and 1 O", "bonds_broken": "2 Zn–O", "bonds_made": "3 Zn–O"}, "atoms_within_3.5_Å_xyz": "N 0.36 -0.28 -0.31; N -0.36 0.28 0.31; O -2.08 -2.10 0.77; O 0.68 -2.87 1.16; O -2.31 1.70 -1.52; O 0.82 1.29 -2.90; Zn 0.72 0.40 3.22; O 0.46 2.20 2.46; O 3.11 1.34 -0.13; O 2.48 0.19 2.31; Zn 2.28 2.04 1.50; Ga -0.87 2.06 -2.67; Ga -0.84 -3.38 0.28", "its_own_atoms'_wavenumbers_cm⁻¹": [2403, 148, 138, 94, 90, 77], "formation_energy_eV": {"r²SCAN": -0.01, "HSE06": 0.24, "DD-PBE0": 0.2, "HISS": 0.1, "HSE06, relaxed": 0.24}, "to_add_for_a_free_energy_eV": {"against": "1 bar of N₂"}}], "note_on_the_runs": "A run of rough relaxations has up to four, with the time of all and the steps of the longest.", "run_times": ["rough r²SCAN relaxations of a search, in our DFT code, 9 runs (156 to 158 atoms): 64 to 1,607 s each on 4 vCPUs (AMD EPYC, Intel Xeon).", "relaxations with a learned potential, and not DFT (158 atoms): 7 s on one shared H100.", "r²SCAN relaxation and single point, in our DFT code, 3 runs (156 to 158 atoms): 118 to 750 s each on 8 vCPUs (AMD EPYC, Intel Xeon).", "single points in HSE06, DD-PBE0, HISS, with the search for lower states, in our DFT code, 2 runs (156 to 158 atoms): 38 to 83 s each on one H100.", "HSE06 relaxation and single point, in our DFT code, 2 runs (156 to 158 atoms): 20 to 31 s each on one H100.", "r²SCAN force constants by finite differences, in our DFT code, 2 runs (156 to 158 atoms): 308 to 337 s each on 8 vCPUs (AMD EPYC, Intel Xeon).", "the molecule N₂ in each method, with its modes, in our DFT code (2 atoms): 148 s on 8 vCPUs (AMD EPYC).", "single points in r²SCAN, HSE06, DD-PBE0, HISS, with the search for lower states, in our DFT code (156 atoms): 116 s on one H100.", "single points in HSE06, with the search for lower states, in our DFT code (156 atoms): 33 s on one H100."]}